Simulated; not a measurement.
{"material": "Fm-3m SrSe(100) on R-3m RbTmO₂(0001)", "family": "junctions of semiconductors and insulators", "design": {"substrate": "RbTmO2", "film": "SrSe", "fit": 1}, "method": "One abrupt interface between two stoichiometric slabs in vacuum, at 0 K, with the film strained to the substrate. Indices are on the axes of each space group's standard setting. Each crystal was relaxed beforehand in r²SCAN+rVV10 in VASP. The learned potential PET-MAD ranked its faces and endings, and with D3 chose the arrangement, and but for magnetic metals and some other magnets set the film's thinning and inner displacements and each slab's far face, which DFT holds as they are. r²SCAN+rVV10 in our DFT code (PAW, 480 eV, dipole correction) relaxed up to 6 Å on each side of the interface, and the same atoms of each slab alone, for up to three pairs of endings. The values are those of the pair with the highest work of separation less the cost of its two cuts, which is the potential's less what the bare slabs gain in DFT. Band edges are those of the unstrained bulk crystals in HSE06, plus any spin–orbit shift from r²SCAN in VASP, lined up by the atoms' potentials in each slab's middle, and followed to the interface along any field there.", "check_against_measurements": {"summary": "The valence offsets were compared with published measurements on 103 pairs, whatever face was measured, and the conduction offsets on 40, many of them derived from measured gaps. They were 0.91 and 0.93 eV off (root mean square). Half of the valence offsets were within 0.38 eV, but 19 missed by over 1 eV, and the worst by 3.9 eV. Sorted afterwards, those with a face that is said to be made neutral by a partly filled plane, or with a warning of a field, did no better than predicting no change, and those with a gap of over 6 eV were about 1.2 eV off. The work and the dipole are unchecked. About a fifth of the library was added after this comparison: most of its magnets, ordered alloys and semimetals, every crystal of over 24 atoms, and those with Pr, Nd or a noble gas.", "properties": {"valence offset": {"bar": "missed, with a mean error in a change of 0.92 eV, against a bar of 0.35 and 1.76 for predicting no change", "least_change_taken_as_resolved": "0.95 eV"}, "conduction offset": {"bar": "missed, with a mean error in a change of 0.70 eV, against a bar of 0.35 and 1.42 for predicting no change", "least_change_taken_as_resolved": "0.95 eV"}}}, "known_limit": "Where our DFT code holds a lanthanide's 4f shell in the core, it uses pslibrary's PAW files with an added f projector. That projector was set by agreement with VASP, so a repeat in VASP isn't wholly independent. Our DFT code often warns that a k-mesh, which is shifted off Γ, lacks the crystal's symmetry. For 107 bulk crystals with that warning, the HSE06 gaps were within 0.1 eV of VASP's. Its effect on the slabs is untested.", "warnings": ["The 4f electrons of Tm are held in the core, as for a trivalent atom, by pslibrary's PAW files with an added f projector that was set by agreement with VASP.", "Nothing tests how far the two crystals would react in time, or whether this interface could be grown. Other faces, endings or oxygen contents can give very different values."], "caution": "Some of these results are doubtful; see the notes after them.", "substrate": {"formula": "RbTmO2", "space_group": "R-3m", "lattice_lengths_A": [3.403, 3.403, 19.381], "face": "(0001)", "cells_in_the_ending": 2, "outer_planes_before_relaxing": "Rb, O₂ at 2.1 Å", "on_the_relaxed_bare_face": "each element's outermost atom lies at a depth of 0.0 Å for Rb, 1.8 Å for O and 2.9 Å for Tm", "hse06_gap_eV": 5.12, "r2scan_rvv10_gap_without_spin_orbit_coupling_eV": 4.12, "spin_orbit_coupling_included": true, "bare_ionisation_energy_eV": 2.18, "bare_electron_affinity_eV": -2.93}, "film": {"formula": "SrSe", "space_group": "Fm-3m", "lattice_lengths_A": [6.251, 6.251, 6.251], "face": "(100)", "cells_in_the_ending": 1, "outer_planes_before_relaxing": "SrSe, SrSe at 3.1 Å", "on_the_relaxed_bare_face": "each element's outermost atom lies at a depth of 0.0 Å for Se and 0.1 Å for Sr", "note": "The lattice lengths are the unstrained crystal's, and the bare levels the strained film's.", "hse06_gap_eV": 2.94, "r2scan_rvv10_gap_without_spin_orbit_coupling_eV": 2.6, "spin_orbit_coupling_included": true, "bare_ionisation_energy_eV": 4.97, "bare_electron_affinity_eV": 2.03}, "fit": "6 cells of SrSe(100) on 12 of RbTmO₂(0001), with [03-1] along [11-20], in 120.4 Å² and 216 atoms; the film is strained by +4.9% and −2.1% in the plane and −0.2% along its normal", "values": {"valence_offset_eV": -2.39, "conduction_offset_eV": -4.56, "work_of_separation_J_per_m2": 0.15, "shortest_distance_across_A": 3.73, "interface_dipole_eV": 0.4, "alignment": "staggered (type II), with the lower conduction edge in SrSe and the higher valence edge in RbTmO₂"}, "standard_errors": {"valence_offset_eV": 0.2, "conduction_offset_eV": 0.2, "interface_dipole_eV": 0.2}, "definitions": {"valence_offset_eV": "The film's valence edge less the substrate's.", "conduction_offset_eV": "The film's conduction edge less the substrate's.", "work_of_separation_J_per_m2": "The energy to part the interface into two relaxed slabs, with the film still strained.", "shortest_distance_across_A": "The shortest distance between an atom of the substrate and one of the film.", "interface_dipole_eV": "How far joining raises the film's levels against the substrate's, from where a common vacuum level puts them.", "standard_errors": "Rough allowances for tied endings, a field in a slab, charge in r²SCAN's bands or a semimetal's gap on the k-mesh. They aren't statistical, and leave out the method's own error."}, "search": ["the learned potential PET-MAD, with D3's dispersion, relaxed 32 placings, and has a work of separation of 0.24 J/m² for this one", "RbTmO₂(0001) is made neutral by a partly filled outer plane, and ends, before relaxing and in 2 cells of its face, in Rb, O₂ at 2.1 Å", "SrSe ends, before relaxing and in one cell of its face, in SrSe, SrSe at 3.1 Å", "the potential has no spin, and was given Y in place of Tm"], "other_endings": [], "bonding": "shortest distance across 3.73 Å (Se–Rb, the film's atom first); contacts within 1.17 times their covalent radii and 0.7 Å of both atoms' shortest: Se–Rb 0.8 per nm² at 3.73 Å, Sr–Rb 5.0 per nm² at 4.04–4.46 Å", "structure": {"cell_A": [[5.105, -8.842, 0.0], [11.911, 2.947, 0.0], [0.0, 0.0, 51.84]], "symbols": "Rb O O Tm Tm O O Rb Rb O O Tm Tm O O Rb Rb O O Tm Tm O O Rb Rb O O Tm Tm O O Rb Rb O O Tm Tm O O Rb Rb O O Tm Tm O O Rb Rb O O Tm Tm O O Rb Rb O O Tm Tm O O Rb Rb O O Tm Tm O O Rb Rb O O Tm Tm O O Rb Rb O O Tm Tm O O Rb Rb O O Tm Tm O O Rb Rb O O Tm Tm O O Rb Rb O O Tm Tm O O Rb Rb O O Tm Tm O O Rb Rb O O Tm Tm O O Rb Rb O O Tm Tm O O Rb Rb O O Tm Tm O O Rb Sr Se Sr Se Sr Se Sr Se Sr Se Sr Se Sr Se Sr Se Sr Se Sr Se Sr Se Sr Se Sr Se Sr Se Sr Se Sr Se Sr Se Sr Se Sr Se Sr Se Sr Se Sr Se Sr Se Sr Se Sr Se Sr Se Sr Se Sr Se Sr Se Sr Se Sr Se Sr Se Sr Se Sr Se Sr Se Sr Se", "substrate_atoms": 144, "positions_from_the_learned_potential_A": [[6.68, -5.97, 6.74], [5.14, -6.85, 8.69], [6.74, -3.96, 8.59], [8.51, -4.91, 9.7], [5.09, -4.92, 9.85], [6.83, -5.88, 10.99], [15.28, -2.97, 10.94], [6.81, -3.93, 13.04], [5.1, -6.88, 13.04], [5.1, -4.91, 15.15], [8.51, -4.91, 15.15], [3.4, -5.89, 16.27], [6.81, -5.89, 16.27], [6.81, -3.93, 17.39], [5.1, -6.88, 17.39], [8.51, -4.91, 19.5], [5.1, -4.91, 19.5], [6.78, -5.91, 21.51], [8.54, -2.92, 21.56], [5.09, -6.88, 22.84], [6.81, -3.93, 22.66], [8.46, -4.93, 23.81], [5.18, -4.87, 23.92], [7.03, -5.76, 25.8], [4.98, -3.02, 6.74], [3.44, -3.9, 8.69], [5.04, -1.02, 8.59], [6.81, -1.96, 9.7], [3.39, -1.97, 9.85], [5.13, -2.93, 10.99], [13.58, -0.02, 10.94], [5.1, -0.98, 13.04], [3.4, -3.93, 13.04], [3.4, -1.96, 15.15], [6.81, -1.96, 15.15], [1.7, -2.95, 16.27], [5.1, -2.95, 16.27], [5.1, -0.98, 17.39], [3.4, -3.93, 17.39], [6.81, -1.96, 19.5], [3.4, -1.96, 19.5], [5.08, -2.96, 21.51], [6.83, 0.02, 21.57], [3.39, -3.94, 22.82], [5.11, -0.98, 22.68], [6.77, -1.99, 23.81], [3.45, -1.93, 23.91], [5.22, -2.88, 25.77], [11.79, -3.02, 6.74], [10.25, -3.9, 8.69], [11.85, -1.02, 8.59], [13.62, -1.96, 9.7], [10.2, -1.97, 9.85], [11.93, -2.93, 10.99], [8.47, -2.97, 10.94], [11.91, -0.98, 13.04], [10.21, -3.93, 13.04], [10.21, -1.96, 15.15], [13.61, -1.96, 15.15], [8.51, -2.95, 16.27], [11.91, -2.95, 16.27], [11.91, -0.98, 17.39], [10.21, -3.93, 17.39], [13.61, -1.96, 19.5], [10.21, -1.96, 19.5], [11.89, -2.96, 21.51], [1.73, -2.93, 21.56], [10.2, -3.93, 22.82], [11.92, -0.98, 22.68], [13.57, -1.99, 23.82], [10.27, -1.93, 23.92], [12.04, -2.86, 25.81], [3.28, -0.07, 6.74], [1.74, -0.96, 8.69], [8.44, -6.91, 8.59], [5.11, 0.99, 9.7], [6.79, -7.86, 9.85], [3.43, 0.02, 10.99], [11.87, 2.93, 10.94], [8.51, -6.88, 13.04], [1.7, -0.98, 13.04], [6.81, -7.86, 15.15], [5.1, 0.98, 15.15], [0.0, -0.0, 16.27], [3.4, -0.0, 16.27], [8.51, -6.88, 17.39], [1.7, -0.98, 17.39], [5.1, 0.98, 19.5], [6.81, -7.86, 19.5], [3.38, -0.01, 21.51], [10.24, -5.88, 21.57], [1.68, -0.99, 22.81], [8.52, -6.88, 22.68], [5.04, 0.95, 23.84], [6.87, -7.82, 23.92], [3.39, 0.0, 25.8], [10.08, -0.07, 6.74], [8.55, -0.96, 8.69], [10.15, 1.93, 8.59], [11.92, 0.99, 9.7], [8.49, 0.98, 9.85], [10.23, 0.02, 10.99], [6.77, -0.02, 10.94], [10.21, 1.96, 13.04], [8.51, -0.98, 13.04], [8.51, 0.98, 15.15], [11.91, 0.98, 15.15], [6.81, -0.0, 16.27], [10.21, -0.0, 16.27], [10.21, 1.96, 17.39], [8.51, -0.98, 17.39], [11.91, 0.98, 19.5], [8.51, 0.98, 19.5], [10.19, -0.01, 21.51], [5.13, -8.82, 21.57], [8.49, -0.99, 22.82], [10.21, 1.97, 22.68], [11.86, 0.96, 23.83], [8.57, 1.02, 23.92], [10.28, 0.03, 25.81], [13.49, -5.97, 6.74], [11.95, -6.85, 8.69], [13.55, -3.96, 8.59], [15.32, -4.91, 9.7], [11.9, -4.92, 9.85], [13.64, -5.88, 10.99], [10.17, -5.91, 10.94], [13.61, -3.93, 13.04], [11.91, -6.88, 13.04], [11.91, -4.91, 15.15], [15.31, -4.91, 15.15], [10.21, -5.89, 16.27], [13.61, -5.89, 16.27], [13.61, -3.93, 17.39], [11.91, -6.88, 17.39], [15.31, -4.91, 19.5], [11.91, -4.91, 19.5], [13.58, -5.91, 21.52], [3.43, -5.87, 21.57], [11.89, -6.89, 22.85], [13.62, -3.93, 22.68], [15.27, -4.94, 23.82], [11.97, -4.87, 23.93], [13.76, -5.8, 25.82], [1.53, -0.46, 45.02], [10.47, 1.75, 45.1], [10.47, 1.75, 42.0], [1.53, -0.46, 41.97], [1.53, -0.46, 38.87], [10.47, 1.75, 38.87], [10.47, 1.75, 35.75], [1.53, -0.46, 35.75], [1.55, -0.46, 32.66], [10.48, 1.75, 32.65], [10.49, 1.78, 29.68], [1.57, -0.44, 29.43], [5.22, -2.92, 45.02], [2.24, -3.65, 45.1], [2.24, -3.65, 42.0], [5.22, -2.92, 41.97], [5.22, -2.92, 38.87], [2.24, -3.65, 38.87], [2.24, -3.65, 35.75], [5.22, -2.92, 35.75], [5.22, -2.91, 32.66], [2.24, -3.65, 32.62], [2.24, -3.63, 29.61], [5.22, -2.91, 29.42], [8.91, -5.37, 45.02], [5.93, -6.11, 45.1], [5.93, -6.1, 42.0], [8.91, -5.37, 41.97], [8.91, -5.37, 38.87], [5.93, -6.11, 38.87], [5.93, -6.11, 35.75], [8.91, -5.37, 35.75], [8.89, -5.37, 32.66], [5.92, -6.11, 32.65], [5.89, -6.14, 29.68], [8.86, -5.4, 29.42], [7.49, 1.01, 45.02], [4.51, 0.28, 45.1], [4.51, 0.28, 42.0], [7.49, 1.01, 41.97], [7.49, 1.01, 38.87], [4.51, 0.27, 38.87], [4.51, 0.27, 35.75], [7.49, 1.01, 35.75], [7.5, 1.01, 32.66], [4.52, 0.28, 32.65], [4.54, 0.31, 29.69], [7.53, 1.04, 29.42], [11.17, -1.44, 45.02], [8.2, -2.18, 45.1], [8.2, -2.18, 42.0], [11.18, -1.44, 41.97], [11.18, -1.44, 38.87], [8.2, -2.18, 38.87], [8.2, -2.18, 35.75], [11.18, -1.44, 35.75], [11.18, -1.44, 32.65], [8.2, -2.18, 32.62], [8.2, -2.18, 29.62], [11.17, -1.44, 29.38], [14.86, -3.9, 45.02], [11.88, -4.64, 45.1], [11.89, -4.63, 42.0], [14.86, -3.9, 41.97], [14.86, -3.9, 38.87], [11.88, -4.64, 38.87], [11.88, -4.64, 35.75], [14.86, -3.9, 35.75], [14.85, -3.89, 32.66], [11.87, -4.63, 32.64], [11.85, -4.66, 29.68], [14.81, -3.93, 29.41]], "relaxed_positions_A": [[6.68, -5.97, 6.74], [5.14, -6.85, 8.69], [6.74, -3.96, 8.59], [8.51, -4.91, 9.7], [5.09, -4.92, 9.85], [6.83, -5.88, 10.99], [15.28, -2.97, 10.94], [6.81, -3.93, 13.04], [5.1, -6.88, 13.04], [5.1, -4.91, 15.15], [8.51, -4.91, 15.15], [3.4, -5.89, 16.27], [6.81, -5.89, 16.27], [6.81, -3.93, 17.39], [5.1, -6.88, 17.39], [8.51, -4.91, 19.5], [5.1, -4.91, 19.5], [6.78, -5.91, 21.58], [8.54, -2.93, 21.63], [5.09, -6.88, 22.81], [6.82, -3.92, 22.66], [8.47, -4.93, 23.77], [5.17, -4.88, 23.89], [7.02, -5.78, 25.68], [4.98, -3.02, 6.74], [3.44, -3.9, 8.69], [5.04, -1.02, 8.59], [6.81, -1.96, 9.7], [3.39, -1.97, 9.85], [5.13, -2.93, 10.99], [13.58, -0.02, 10.94], [5.1, -0.98, 13.04], [3.4, -3.93, 13.04], [3.4, -1.96, 15.15], [6.81, -1.96, 15.15], [1.7, -2.95, 16.27], [5.1, -2.95, 16.27], [5.1, -0.98, 17.39], [3.4, -3.93, 17.39], [6.81, -1.96, 19.5], [3.4, -1.96, 19.5], [5.08, -2.96, 21.58], [6.83, 0.02, 21.64], [3.39, -3.94, 22.8], [5.11, -0.97, 22.68], [6.77, -1.99, 23.78], [3.45, -1.93, 23.88], [5.21, -2.89, 25.68], [11.79, -3.02, 6.74], [10.25, -3.9, 8.69], [11.85, -1.02, 8.59], [13.62, -1.96, 9.7], [10.2, -1.97, 9.85], [11.93, -2.93, 10.99], [8.47, -2.97, 10.94], [11.91, -0.98, 13.04], [10.21, -3.93, 13.04], [10.21, -1.96, 15.15], [13.61, -1.96, 15.15], [8.51, -2.95, 16.27], [11.91, -2.95, 16.27], [11.91, -0.98, 17.39], [10.21, -3.93, 17.39], [13.61, -1.96, 19.5], [10.21, -1.96, 19.5], [11.89, -2.96, 21.58], [1.73, -2.93, 21.63], [10.2, -3.94, 22.8], [11.92, -0.97, 22.67], [13.57, -1.99, 23.79], [10.27, -1.93, 23.89], [12.05, -2.86, 25.69], [3.28, -0.07, 6.74], [1.74, -0.96, 8.69], [8.44, -6.91, 8.59], [5.11, 0.99, 9.7], [6.79, -7.86, 9.85], [3.43, 0.02, 10.99], [11.87, 2.93, 10.94], [8.51, -6.88, 13.04], [1.7, -0.98, 13.04], [6.81, -7.86, 15.15], [5.1, 0.98, 15.15], [0.0, 0.0, 16.27], [3.4, 0.0, 16.27], [8.51, -6.88, 17.39], [1.7, -0.98, 17.39], [5.1, 0.98, 19.5], [6.81, -7.86, 19.5], [3.38, -0.02, 21.58], [10.24, -5.88, 21.63], [1.68, -0.99, 22.79], [8.52, -6.88, 22.66], [5.05, 0.95, 23.8], [6.87, -7.82, 23.89], [3.41, 0.01, 25.68], [10.08, -0.07, 6.74], [8.55, -0.96, 8.69], [10.15, 1.93, 8.59], [11.92, 0.99, 9.7], [8.49, 0.98, 9.85], [10.23, 0.02, 10.99], [6.77, -0.02, 10.94], [10.21, 1.96, 13.04], [8.51, -0.98, 13.04], [8.51, 0.98, 15.15], [11.91, 0.98, 15.15], [6.81, 0.0, 16.27], [10.21, 0.0, 16.27], [10.21, 1.96, 17.39], [8.51, -0.98, 17.39], [11.91, 0.98, 19.5], [8.51, 0.98, 19.5], [10.19, -0.02, 21.58], [5.14, -8.82, 21.63], [8.49, -0.99, 22.8], [10.22, 1.97, 22.67], [11.86, 0.95, 23.79], [8.57, 1.02, 23.88], [10.29, 0.03, 25.68], [13.49, -5.97, 6.74], [11.95, -6.85, 8.69], [13.55, -3.96, 8.59], [15.32, -4.91, 9.7], [11.9, -4.92, 9.85], [13.64, -5.88, 10.99], [10.17, -5.91, 10.94], [13.61, -3.93, 13.04], [11.91, -6.88, 13.04], [11.91, -4.91, 15.15], [15.31, -4.91, 15.15], [10.21, -5.89, 16.27], [13.61, -5.89, 16.27], [13.61, -3.93, 17.39], [11.91, -6.88, 17.39], [15.31, -4.91, 19.5], [11.91, -4.91, 19.5], [13.58, -5.91, 21.58], [3.43, -5.88, 21.63], [11.89, -6.89, 22.81], [13.63, -3.93, 22.67], [15.27, -4.94, 23.78], [11.97, -4.87, 23.9], [13.74, -5.82, 25.69], [1.53, -0.46, 44.94], [10.46, 1.75, 45.02], [10.46, 1.76, 41.92], [1.53, -0.46, 41.89], [1.53, -0.46, 38.79], [10.46, 1.75, 38.79], [10.46, 1.75, 35.67], [1.53, -0.46, 35.67], [1.54, -0.46, 32.56], [10.47, 1.75, 32.57], [10.49, 1.78, 29.55], [1.56, -0.45, 29.43], [5.21, -2.91, 44.94], [2.24, -3.65, 45.02], [2.24, -3.65, 41.92], [5.22, -2.91, 41.89], [5.22, -2.92, 38.79], [2.24, -3.65, 38.79], [2.24, -3.65, 35.67], [5.22, -2.92, 35.67], [5.22, -2.92, 32.55], [2.24, -3.65, 32.55], [2.24, -3.65, 29.48], [5.22, -2.92, 29.42], [8.9, -5.37, 44.94], [5.92, -6.11, 45.02], [5.93, -6.1, 41.92], [8.9, -5.37, 41.89], [8.9, -5.37, 38.79], [5.92, -6.11, 38.79], [5.92, -6.11, 35.67], [8.9, -5.37, 35.67], [8.89, -5.37, 32.56], [5.92, -6.11, 32.57], [5.9, -6.14, 29.54], [8.87, -5.39, 29.42], [7.48, 1.02, 44.94], [4.51, 0.28, 45.02], [4.51, 0.28, 41.92], [7.49, 1.02, 41.89], [7.48, 1.01, 38.79], [4.51, 0.28, 38.79], [4.51, 0.28, 35.67], [7.48, 1.01, 35.67], [7.5, 1.01, 32.56], [4.52, 0.28, 32.58], [4.53, 0.3, 29.55], [7.52, 1.02, 29.43], [11.17, -1.44, 44.94], [8.19, -2.18, 45.02], [8.2, -2.17, 41.92], [11.17, -1.44, 41.89], [11.17, -1.44, 38.79], [8.19, -2.18, 38.79], [8.19, -2.18, 35.67], [11.17, -1.44, 35.67], [11.17, -1.44, 32.54], [8.2, -2.18, 32.55], [8.2, -2.18, 29.48], [11.17, -1.44, 29.39], [14.86, -3.9, 44.94], [11.88, -4.63, 45.02], [11.88, -4.63, 41.92], [14.86, -3.9, 41.89], [14.86, -3.9, 38.79], [11.88, -4.64, 38.79], [11.88, -4.64, 35.67], [14.86, -3.9, 35.67], [14.85, -3.89, 32.55], [11.87, -4.64, 32.57], [11.85, -4.66, 29.54], [14.83, -3.91, 29.42]], "largest_force_eV_per_A": 0.024}, "notes_on_the_results": {"warnings": ["Alone, the slab of RbTmO₂ has states deep in its gap, as a face that isn't fully reconstructed does. Its bare levels, the dipole and the work may therefore be far from a real surface's, and so may the line-up where the crystals hardly bond.", "In r²SCAN's narrower gaps the two crystals' bands overlap, so charge that passes between them may make the offsets too small."]}, "run_times": ["structure search with the learned potential PET-MAD and D3 (216 atoms): 251 s on 16 vCPUs (AMD EPYC).", "r²SCAN+rVV10 potentials and edges of a bulk crystal in our DFT code, 2 runs (2 to 4 atoms): 5 to 7 s each on 16 vCPUs (AMD EPYC, Intel Xeon).", "HSE06 band edges of a bulk crystal in our DFT code (4 atoms): 40 s on 16 vCPUs (AMD EPYC).", "HSE06 band edges of a bulk crystal in our DFT code (2 atoms): 6 s on 16 vCPUs (AMD EPYC).", "r²SCAN+rVV10 relaxation of a slab in our DFT code, 2 runs (72 to 216 atoms): 41 to 1,478 s each on 16 vCPUs (Intel Xeon).", "r²SCAN+rVV10 single point of a slab in our DFT code, 3 runs (72 to 216 atoms): 42 to 688 s each on 16 vCPUs (AMD EPYC, Intel Xeon).", "r²SCAN+rVV10 relaxation of a slab in our DFT code (144 atoms): 315 s on 16 vCPUs (AMD EPYC)."]}